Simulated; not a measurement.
{"formula": "CaSbTe2F", "space_group": "P4/nmm", "property": "orbital make-up of the electronic states", "method": {"name": "r²SCAN+rVV10, with Löwdin's projections of the states", "program": "our DFT code", "known_error": "In our tests on 61 crystals, our DFT code and VASP agreed within 0.05 eV on a centre and 1 point on a share nine times in ten, but another choice of orbitals often changes a share by 10 to 60% of itself, and typically moves a centre by 0.1 eV, or by 0.3 for an early metal's d and 0.7 for a metal's p."}, "notes": ["Our DFT code projects the states on free atoms' orbitals, made orthogonal by Löwdin's method, and our own script averages over energy, so counts and shares are approximate.", "A shell's centre is the mean energy of the middle 80% of its filled states, over all its element's atoms, and its marks are the means around their 10% and 90% points. Its count includes its share of the bonds, so a formally empty shell has one too.", "What a shell has below the lowest energy that is counted, as in the 2s bands of N, O and F, is left out, so its count can be short.", "Energies are from the Fermi level, and states are counted down to −12 eV, or −17 for Sb 5s and Te 5s. A shell may have gaps between its marks, so its centre is a mean and needn't be a level. Weight in a distant band can pull a mark far out, and the centre too.", "Densities of states are of both spins, and are converged to about 5%, except beside narrow peaks and in dips. Those at the Fermi level are averaged over about 0.1 eV, so beside a steep edge they take in its tail.", "The rest of the states lies in shells that aren't named, such as most elements' outer s, or in no orbital, as between the atoms. Most metals' empty p shells aren't projected on, so their neighbours' counts and shares take in part of that weight.", "The empty d shell of Ca is projected on for the shares, and not for the counts.", "The d shell of Ca is wide enough to take in part of the neighbours' states, so its weight at the Fermi level can be too high.", "These states are calculated without spin–orbit coupling, which would split Sb 5p and Te 5p."], "caution": "The crystal's structure or ground state is in some doubt; see the notes after the results.", "structure": {"origin_choice": 2, "cell": {"a": 4.192, "c": 15.173}, "sites": [["Ca", "2c", 0.25, 0.25, 0.0797], ["Sb", "2c", 0.25, 0.25, 0.6404], ["Te", "2c", 0.25, 0.25, 0.3959], ["Te", "2c", 0.25, 0.25, 0.8222], ["F", "2a", 0.75, 0.25, 0]], "relaxed_in": "r²SCAN+rVV10", "starting_structure": "a guess, made by putting other elements into a structure that a learned potential had relaxed, and scaling its cell"}, "values": {"filled_shells": {"Sb 5s": {"electrons_per_atom": 1.9, "centre_eV": -9.38, "lower_mark_eV": -12.8, "upper_mark_eV": -2.6}, "Sb 5p": {"electrons_per_atom": 2.7, "centre_eV": -3.96, "lower_mark_eV": -8.7, "upper_mark_eV": -1.8}, "Te 5s": {"electrons_per_atom": 1.8, "centre_eV": -11.14, "lower_mark_eV": -12.7, "upper_mark_eV": -7.5}, "Te 5p": {"electrons_per_atom": 4.5, "centre_eV": -2.47, "lower_mark_eV": -5.3, "upper_mark_eV": -0.9}, "F 2p": {"electrons_per_atom": 5.8, "centre_eV": -6.45, "lower_mark_eV": -7.0, "upper_mark_eV": -5.9}}, "states_at_the_fermi_level_per_eV_per_atom": 0.019, "mean_states_per_eV_per_atom_in_ranges_from_the_fermi_level": {"−1.5 to 0 eV": 0.39, "−0.3 to 0 eV": 0.025, "0 to 0.3 eV": 0.049, "0 to 1.5 eV": 0.17}, "shares_at_the_fermi_level_percent": {"Te 5p": 45, "Sb 5p": 37, "Sb 5s": 9, "Ca 3d": 5, "Te 5s": 2, "the rest": 3}, "states_at_the_fermi_level_per_eV_per_atom_of_its_element": {"Ca 3d": 0.004, "Sb 5s": 0.008, "Sb 5p": 0.035, "Te 5s": 0.001, "Te 5p": 0.021, "F 2p": 0.0}}, "ground_state": {"method": "r²SCAN+rVV10", "program": "our DFT code", "energy_above_hull_meV_per_atom": 77, "magnetic_order": "none"}, "notes_on_the_results": {"notes": ["Within 1.5 eV of the Fermi level the density of states, per eV and atom and averaged over about 0.1 eV, is highest (0.95) at the lower end of that range. Within 1.5 eV of the Fermi level it is lowest (0.012) at −0.05 eV.", "The remaining notes are on the crystal's structure and ground state.", "The ground state's bands, in r²SCAN+rVV10, touch or overlap only slightly, and that functional can close a real gap."]}, "run_times": {"this_property": ["Our DFT code, r²SCAN+rVV10 single point with density of states, 2 runs (10 atoms, 147 k-points, 1,280-point k-mesh for the density of states): 18 to 20 s each on 16 vCPUs (AMD EPYC).", "Of these, the runs added for the analysis of the shells (methods run: r²SCAN+rVV10) used 4.8 vCPU-minutes.", "Of these, the runs added for the analysis of the Fermi level (methods run: r²SCAN+rVV10) used 5.3 vCPU-minutes.", "A calculation may also rest on runs that weren't added for it."]}}